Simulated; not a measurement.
{"formula": "RaCuSF", "space_group": "P4/nmm", "property": "Bader charges", "method": {"name": "r²SCAN, with Bader's analysis of the density", "program": "our DFT code", "known_error": "In our tests on over 100 crystals, our DFT code's and VASP's mean charges of an element differed by 0.01 e in the median, and by about 0.3 e at most, in perchlorates, where our DFT code's match a calculation with all the electrons."}, "notes": ["A Bader charge is not an oxidation state: in a salt it's usually smaller, and in an alloy it also counts how the atoms share the space.", "Our own script averages the atoms' charges, and gives any maximum of the density on a bond between two like atoms of a non-metal or metalloid to those atoms.", "The values leave out spin–orbit coupling.", "The remaining notes are on the crystal's structure and ground state.", "Nearly all the compounds of Ra from which the hull is built are copies of like elements' compounds, so a missing competing phase is likelier than usual.", "r²SCAN puts Cu's and Ag's filled d levels too high, so such a compound's gap is typically 0.6 to 1.1 eV too narrow, and can close."], "values": {"mean_charges_e": {"Ra": 1.61, "Cu": 0.44, "S": -1.18, "F": -0.87}, "mean_basin_volumes_Å3": {"Ra": 27.2, "Cu": 13.3, "S": 25.4, "F": 15.0}}, "structure": {"origin_choice": 2, "cell": {"a": 4.173, "c": 9.299}, "sites": [["Ra", "2c", 0.25, 0.25, 0.3169], ["Cu", "2a", 0.75, 0.25, 0], ["S", "2c", 0.25, 0.25, 0.8646], ["F", "2b", 0.75, 0.25, 0.5]], "relaxed_in": "r²SCAN", "starting_structure": "a guess, made by putting other elements into another crystal's structure, with its cell estimated from like compounds, by learned potentials and a fit to DFT's volumes"}, "ground_state": {"method": "r²SCAN", "program": "our DFT code", "energy_above_hull_meV_per_atom": 17, "magnetic_order": "none"}, "run_times": {"this_property": ["Our DFT code, r²SCAN single point with Bader charges (8 atoms, 256 k-points): 17 s on 4 vCPUs (Intel Xeon)."]}}